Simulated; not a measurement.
{"property": "segregation of a dopant, solute or vacancy to a planar fault", "host": "RuAl", "host_structure": "B2", "fault": "antiphase boundary on (1 1 2), with a shift of 1/2[1 1 -1]", "guest": "Ga on a site of Al", "series": ["Guests on sites of Al at the antiphase boundary on (1 1 2), with a shift of 1/2[1 1 -1] in B2 RuAl"], "definition": "A segregation energy is that of the cell with the guest at a site, less that with it at the reference, 11.6 Å from the fault's middle. A negative one means that the fault binds the guest. As the clean fault relaxed, its two sides moved 0.5 Å sideways from the ideal structure's.", "method": "r²SCAN, with plane waves and PAW, in a fixed periodic cell of 160 sites, in which the faults lie 24 Å apart and the guest 8.4 Å from its images. The learned potential PET-MAD, which knows no charge, relaxed 15 starts, with the guest or its neighbours pushed off each site. r²SCAN relaxed every atom, from each ideal site, keeping each start's symmetry. The plane waves faded out smoothly about a cutoff of 450 eV, with Gaussian smearing of 0.2 eV, and energies are taken to zero width. It was relaxed on 3×3×1 k-points, and its energy is on 9×7×2. The DFT code's search for lower electronic states ran on each final structure, on the coarser mesh, and included magnetic ones. PBEsol and RPBE repeated the main sites as single points on r²SCAN's structures, at 360 and 360 eV. The structures were scaled by 0.998 for PBEsol and 1.013 for RPBE, which brings the pure host to that functional's own volume. There is no spin–orbit coupling, and no vibration or temperature. Neighbours are listed out to 3.15 Å, or to 1.22 times the nearest one's distance if that is more.", "known_errors": "These segregation energies haven't been checked against measurements. Wider or longer cells, or denser k-meshes, moved the energies of ten substitutional solutes in nonmagnetic elemental metals by 0.005 eV (5%) on average, and at most by 0.02. Larger cells weren't tried in compounds. A search with three times the starts and no symmetry changed one of 13 cases drawn at random, none of them an interstitial, by over 0.01 eV. That was Ni in TiN, by 0.06, which can leave its site in several directions. A metal's expansion is an estimate, corrected by the finer mesh's stress and a guessed stiffness, and can differ by 0.05 Å from its relaxed structure's.", "segregation_energy_on_the_site_nearest_the_fault's_middle_eV": {"r2SCAN": -0.107, "PBEsol": -0.12, "RPBE": -0.127}, "agreement": "The methods agree on the sign. They span 0.02, or 17% of their mean size.", "sites": [{"height_ang": -0.69, "segregation_energy_eV": {"r2SCAN": -0.107, "PBEsol": -0.12, "RPBE": -0.127}, "r2SCAN": {"without_the_guest": {"neighbours_ang": "1 Ru at 2.486, 2 Ru at 2.511, 1 Ru at 2.580, 1 Ru at 2.591, 2 Al at 2.611, 1 Ru at 2.814, 3 Al at 2.938, 1 Al at 2.968", "bader_charge_e": 1.97}, "neighbours_ang": "1 Ru at 2.504, 2 Ru at 2.532, 2 Al at 2.576, 1 Ru at 2.578, 1 Ru at 2.602, 1 Ru at 2.755, 2 Al at 2.946, 1 Al at 2.969, 1 Al at 3.005", "move_off_the_site_ang": 0.06, "bader_charge_e": 0.12, "segregation_on_the_coarser_mesh_eV": -0.111}}, {"height_ang": -1.89, "segregation_energy_eV": {"r2SCAN": -0.046, "PBEsol": -0.051, "RPBE": -0.063}, "r2SCAN": {"without_the_guest": {"neighbours_ang": "2 Ru at 2.516, 1 Ru at 2.557, 1 Ru at 2.589, 1 Ru at 2.594, 2 Ru at 2.650, 1 Al at 2.876, 1 Ru at 2.903, 2 Al at 2.937, 1 Al at 2.968, 2 Al at 3.023", "bader_charge_e": 2.05}, "neighbours_ang": "2 Ru at 2.526, 1 Ru at 2.586, 2 Ru at 2.592, 2 Ru at 2.636, 1 Ru at 2.853, 1 Al at 2.924, 2 Al at 2.929, 1 Al at 2.957, 2 Al at 3.058", "move_off_the_site_ang": 0.04, "bader_charge_e": 0.38, "segregation_on_the_coarser_mesh_eV": -0.05}}, {"height_ang": -3.09, "segregation_energy_eV": {"r2SCAN": 0.031}, "r2SCAN": {"without_the_guest": {"neighbours_ang": "1 Ru at 2.551, 2 Ru at 2.568, 1 Ru at 2.580, 1 Ru at 2.589, 1 Ru at 2.643, 2 Ru at 2.648, 1 Al at 2.940, 1 Al at 2.945, 2 Al at 2.952, 2 Al at 3.023", "bader_charge_e": 2.1}, "neighbours_ang": "1 Ru at 2.555, 2 Ru at 2.567, 1 Ru at 2.572, 1 Ru at 2.586, 1 Ru at 2.624, 2 Ru at 2.642, 1 Al at 2.945, 3 Al at 2.976, 2 Al at 3.035", "move_off_the_site_ang": 0.02, "bader_charge_e": 0.45, "segregation_on_the_coarser_mesh_eV": 0.033}}, {"height_ang": -10.35, "segregation_energy_eV": {"r2SCAN": -0.003}, "r2SCAN": {"without_the_guest": {"neighbours_ang": "8 Ru at 2.583, 3 Al at 2.982, 3 Al at 2.985", "bader_charge_e": 2.12}, "neighbours_ang": "8 Ru at 2.576, 3 Al at 2.999, 3 Al at 3.005", "move_off_the_site_ang": 0.0, "bader_charge_e": 0.45, "segregation_on_the_coarser_mesh_eV": -0.001}}, {"height_ang": -11.57, "role": "the reference", "stands_at_eV": 0.0, "r2SCAN": {"without_the_guest": {"neighbours_ang": "8 Ru at 2.583, 5 Al at 2.982, 1 Al at 2.985", "bader_charge_e": 2.12}, "neighbours_ang": "8 Ru at 2.577, 3 Al at 3.000, 3 Al at 3.003", "move_off_the_site_ang": 0.0, "bader_charge_e": 0.45}}], "relaxation_volume_at_the_reference_from_the_cell's_pressure_r2SCAN_ang3": 0.5, "clean_fault_r2SCAN": {"energy_mJ_per_m2": 942, "expansion_along_the_normal_ang": 0.1, "volume_for_each_site_ang3": 13.33}, "perfect_crystal_r2SCAN": {"space_group": "Pm-3m (221)", "unstrained_cell_to_which_the_indices_refer": {"a_ang": 2.983, "b_ang": 2.983, "c_ang": 2.983, "alpha": 90.0, "beta": 90.0, "gamma": 90.0}, "bulk_modulus_at_fixed_shape_and_sites_GPa": 220}, "structures_r2SCAN": {"about": "The atoms are those nearest the guest, in Å from it, with z along the fault's normal.", "cell_ang": [[8.438, 0.0, 0.0], [0.0, 10.334, 0.0], [0.0, -1.344, 24.459]], "at_a_height_of_-0.69_ang": ["Ga 0.000 0.000 0.000", "Ru 0.000 0.837 -2.360", "Ru 2.103 -0.966 -1.027", "Ru -2.103 -0.966 -1.027", "Al 2.107 0.323 1.446", "Al -2.107 0.323 1.446", "Ru 0.000 2.577 0.058", "Ru 0.000 -2.602 0.063", "Ru 0.000 1.271 2.444", "Al 2.117 1.625 -1.248", "Al -2.117 1.625 -1.248", "Al 0.000 -1.326 2.657", "Al 0.000 -1.749 -2.444", "Ru 2.113 -2.266 1.348", "Ru -2.113 -2.266 1.348", "Ru 2.110 2.907 1.342", "Ru -2.110 2.907 1.342", "Al 2.107 -0.038 -3.593", "Al -2.107 -0.038 -3.593", "Al 0.000 3.426 -2.438", "Al 4.219 -0.034 -0.045", "Al 2.108 -3.550 -1.239", "Al -2.108 -3.550 -1.239", "Ru 2.108 -0.539 3.772", "Ru -2.108 -0.539 3.772", "Ru 0.000 -3.906 2.439", "Al 0.000 3.850 2.644"], "at_the_reference": ["Ga 0.000 0.000 0.000", "Ru -2.104 -0.856 -1.215", "Ru 2.104 -0.856 -1.215", "Ru 0.000 2.577 0.002", "Ru 0.000 -0.858 2.430", "Ru 0.000 0.860 -2.429", "Ru 0.000 -2.577 0.003", "Ru -2.104 0.859 1.216", "Ru 2.104 0.859 1.216", "Al 0.000 -1.732 -2.448", "Al -2.123 -1.732 1.224", "Al 2.123 -1.732 1.224", "Al -2.122 1.737 -1.224", "Al 2.122 1.737 -1.224", "Al 0.000 1.734 2.453", "Al -2.107 -3.440 -1.217", "Al 2.107 -3.440 -1.217", "Al 0.000 3.443 -2.432", "Al -2.107 3.444 1.217", "Al -2.107 0.007 3.653", "Al -2.107 0.001 -3.653", "Al 0.000 -3.441 2.437", "Al 2.107 3.444 1.217", "Al 2.107 0.007 3.653", "Al 2.107 0.001 -3.653", "Al 4.219 0.000 0.000"]}, "run_times": ["r²SCAN relaxation of the perfect crystal, in the DFT code (2 atoms): 15 s on 8 vCPUs (AMD EPYC).", "a search of a boundary's structures on the learned potential PET-MAD (40 atoms): 31 s on 16 vCPUs (Intel Xeon).", "r²SCAN relaxation of a fault, with single points of it and of the perfect crystal, in the DFT code (40 atoms): 887 s on 16 vCPUs (AMD EPYC).", "a search of a guest's sites and forms on the learned potential PET-MAD (160 atoms): 70 s on 16 vCPUs (AMD EPYC).", "r²SCAN runs of the wide cell without a guest, in the DFT code, 2 runs (160 atoms): 278 to 338 s each on 16 vCPUs (AMD EPYC, Intel Xeon).", "r²SCAN relaxation and single point of a guest at one site, in the DFT code, 5 runs (160 atoms): 930 to 2,328 s each on 16 vCPUs (AMD EPYC, AMD EPYC 9755, Intel Xeon).", "PBEsol search for the perfect crystal's volume, in the DFT code (2 atoms): 6 s on 8 vCPUs (AMD EPYC).", "PBEsol single points on r²SCAN's structures, in the DFT code, 3 runs (160 atoms): 598 to 756 s each on 16 vCPUs (Intel Xeon, Intel Xeon 6975P-C).", "RPBE search for the perfect crystal's volume, in the DFT code (2 atoms): 9 s on 8 vCPUs (AMD EPYC).", "RPBE single points on r²SCAN's structures, in the DFT code, 3 runs (160 atoms): 615 to 786 s each on 16 vCPUs (Intel Xeon, Intel Xeon 6975P-C)."]}